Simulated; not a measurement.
{"material": "Pm-3m PrHg(100) on P6₃cm YInO₃(10-10)", "family": "metals on semiconductors and insulators", "design": {"substrate": "YInO3", "film": "PrHg", "fit": 1}, "method": "One abrupt interface between two stoichiometric slabs in vacuum, at 0 K, with the film strained to the substrate. Indices are on the axes of each space group's standard setting. Each crystal was relaxed beforehand in r²SCAN+rVV10 in VASP. The learned potential PET-MAD ranked its faces and endings, and with D3 chose the arrangement, and but for magnetic metals and some other magnets set the film's thinning and inner displacements and each slab's far face, which DFT holds as they are. r²SCAN+rVV10 in our DFT code (PAW, 480 eV, dipole correction) relaxed up to 6 Å on each side of the interface, and the same atoms of each slab alone, for up to three pairs of endings. The values are those of the pair with the highest work of separation less the cost of its two cuts, which is the potential's less what the bare slabs gain in DFT. Band edges are those of the unstrained bulk crystals in HSE06, plus any spin–orbit shift from r²SCAN in VASP, lined up by the atoms' potentials in each slab's middle, and followed to the interface along any field there.", "check_against_measurements": {"summary": "The barriers were compared with published measurements on 249 pairs, whatever face was measured and with a pair's two barriers related by its measured gap, and were 0.45 eV off for electrons and 0.53 for holes (root mean square), with the largest misses on wide gaps. Their differences between two substrates under one metal beat predicting none, though for electrons only narrowly without the gaps of over 5 eV, but those between two metals on one substrate didn't: they were 0.44 eV off against 0.38, though 70% of those measured at 0.2 eV or more had the right sign. The works were compared with those of 62 pairs, mostly from liquid drops on ceramics or glass and then raised by 28% (the median by which the solid metals' calculated surface energies exceed their liquids' measured surface tensions), and were 0.76 J/m² too high on average, most of all on nitrides, SiC and diamond, and their differences were worse than predicting none (1.04 against 0.54 J/m²). The dipole is unchecked. Where two metals' barriers were calculated to differ by 0.65 eV or more, the measured difference was typically a third of that, so a ranking of metals is the calculation's, and may not hold in real contacts. The 25 electron barriers that were calculated at 0.6 eV or less, with 1.5 eV or more for holes, were 0.5 eV too low on average. About a fifth of the library was added after this comparison: most of its magnets, ordered alloys and semimetals, every crystal of over 24 atoms, and those with Pr, Nd or a noble gas. Eleven electron barriers with those metals, seven of them Cr's, were then 0.77 eV off, or 0.43 without Cr on BN, which was 2.2 eV too low. Three more were stopped unfinished.", "properties": {"electron barrier": {"bar": "missed, with an error in a change of substrate of 0.63 eV, against a bar of 0.40 and 1.31 for predicting no change", "least_change_taken_as_resolved": "0.65 eV"}, "hole barrier": {"bar": "missed, with an error in a change of substrate of 0.80 eV, against a bar of 0.40 and 1.71 for predicting no change", "least_change_taken_as_resolved": "0.8 eV"}}, "failed": {"a barrier's change between two metals on one substrate": "an error of 0.44 eV, against a bar of 0.40 and 0.38 for predicting no change", "work of separation": "an error in a change of 1.04 J/m², against a bar of 0.45 and 0.54 for predicting no change"}}, "known_limit": "Against measurements of liquid metals on crystals with a gap, this method's works of separation did worse than predicting no change. They are those of ideal, clean faces, and can be many times the measured ones, above all on diamond, SiC and nitrides.", "warnings": ["The 4f electrons of Pr are held in the core, as for a trivalent atom, by pslibrary's PAW files with an added f projector that was set by agreement with VASP.", "Only those faces of YInO₃ that have small cells were tried, so it may have one of lower energy.", "Nothing tests how far the two crystals would react in time, or whether this interface could be grown. Other faces, endings or oxygen contents can give very different values."], "caution": "Some of these results are doubtful; see the notes after them.", "substrate": {"formula": "YInO3", "space_group": "P6_3cm", "lattice_lengths_A": [6.275, 6.275, 12.263], "face": "(10-10)", "cells_in_the_ending": 1, "outer_planes_before_relaxing": "Y₂In₂O₄, O₂ at 0.3 Å, Y₂In₂O₄ at 1.9 Å, O₂ at 2.1 Å", "on_the_relaxed_bare_face": "each element's outermost atom lies at a depth of 0.0 Å for O, 0.2 Å for In and 0.3 Å for Y", "hse06_gap_eV": 3.57, "r2scan_rvv10_gap_without_spin_orbit_coupling_eV": 2.59, "spin_orbit_coupling_included": true, "bare_ionisation_energy_eV": 6.43, "bare_electron_affinity_eV": 2.86}, "film": {"formula": "PrHg", "space_group": "Pm-3m", "lattice_lengths_A": [3.825, 3.825, 3.825], "face": "(100)", "cells_in_the_ending": 1, "outer_planes_before_relaxing": "Pr, Hg at 1.9 Å", "on_the_relaxed_bare_face": "each element's outermost atom lies at a depth of 0.0 Å for Pr and 1.6 Å for Hg", "note": "The lattice lengths are the unstrained crystal's, and the bare levels the strained film's.", "bare_work_function_eV": 3.03}, "fit": "10 cells of PrHg(100) on 2 of YInO₃(10-10), with [03-1] along [0001], in 153.9 Å² and 320 atoms; the film is strained by +3.8% and +1.4% in the plane and −5.1% along its normal", "values": {"electron_barrier_eV": 0.03, "hole_barrier_eV": 3.54, "work_of_separation_J_per_m2": 2.72, "shortest_distance_across_A": 2.19, "interface_dipole_eV": 0.14}, "standard_errors": {"work_of_separation_J_per_m2": 0.04, "electron_barrier_eV": 0.21, "hole_barrier_eV": 0.21, "interface_dipole_eV": 0.2}, "definitions": {"electron_barrier_eV": "The substrate's conduction edge less the Fermi level.", "hole_barrier_eV": "The Fermi level less the substrate's valence edge.", "work_of_separation_J_per_m2": "The energy to part the interface into two relaxed slabs, with the film still strained.", "shortest_distance_across_A": "The shortest distance between an atom of the substrate and one of the film.", "interface_dipole_eV": "How far joining raises the film's levels against the substrate's, from where a common vacuum level puts them.", "standard_errors": "Rough allowances for tied endings, a field in a slab, charge in r²SCAN's bands or a semimetal's gap on the k-mesh. They aren't statistical, and leave out the method's own error."}, "search": ["the learned potential PET-MAD, with D3's dispersion, relaxed 48 placings of 6 pairs of endings, and has a work of separation of 3.03 J/m² for this one", "YInO₃ ends, before relaxing and in one cell of its face, in Y₂In₂O₄, O₂ at 0.3 Å, Y₂In₂O₄ at 1.9 Å, O₂ at 2.1 Å", "PrHg ends, before relaxing and in one cell of its face, in Pr, Hg at 1.9 Å", "the potential has no spin, and was given La in place of Pr"], "other_endings": ["in the same DFT with YInO₃ ending in Y₂In₂O₄, O₂ at 0.3 Å, Y₂In₂O₆ at 2.0 Å, which ranks 0.07 J/m² behind: electron barrier −0.08 eV, hole barrier 3.66 eV, dipole +0.23 eV and work of separation 2.64 J/m², with a bare ionisation energy of 6.46 eV for YInO₃ and Pr–O nearest across (its joined cell's furthest atom, of O, moved 2.65 Å; less sure, for charge in r²SCAN's own bands, a negative barrier, a rearranged joined cell and the start of a reaction or of mixing)", "in the same DFT with YInO₃ ending in Y₂In₂O₆, Y₂In₂O₄ at 1.8 Å, O₂ at 2.0 Å, which ranks 0.22 J/m² behind: electron barrier −0.15 eV, hole barrier 3.72 eV, dipole +0.33 eV and work of separation 2.50 J/m², with a bare ionisation energy of 6.43 eV for YInO₃ and Pr–O nearest across (its joined cell's furthest atom, of O, moved 2.60 Å; less sure, for charge in r²SCAN's own bands, a negative barrier, a rearranged joined cell and the start of a reaction or of mixing)", "another pair of endings ties with the first, in this ranking or in the potential's alone, so its values could have come first"], "bonding": "shortest distance across 2.19 Å (Pr–O, the film's atom first); contacts within 1.17 times their covalent radii and 0.7 Å of both atoms' shortest: Pr–O 13.0 per nm² at 2.19–2.44 Å, Pr–In 0.6 per nm² at 3.32 Å", "structure": {"cell_A": [[0.0, 12.263, 0.0], [-12.551, 0.0, 0.0], [0.0, 0.0, 50.4]], "symbols": "Y Y In In O O O O O O O O Y Y In In O O O O O O In In Y Y O O O O Y Y In In O O O O O O O O Y Y In In O O O O O O Y Y In In O O O O Y Y In In O O O O O O O O Y Y In In O O O O O O Y Y In In O O O O Y Y In In O O O O O O O O Y Y In In O O O O O O Y Y In In O O O O Y Y In In O O O O O O O O Y Y In In O O O O O O In In Y Y O O O O Y Y In In O O O O O O O O Y Y In In O O O O O O Y Y In In O O O O Y Y In In O O O O O O O O Y Y In In O O O O O O Y Y In In O O O O Y Y In In O O O O O O O O Y Y In In O O O O O O Y Y In In O O O O Hg Pr Hg Pr Hg Pr Hg Pr Hg Pr Hg Pr Hg Pr Hg Pr Hg Pr Hg Pr Hg Pr Hg Pr Hg Pr Hg Pr Hg Pr Hg Pr Hg Pr Hg Pr Hg Pr Hg Pr Hg Pr Hg Pr Hg Pr Hg Pr Hg Pr Hg Pr Hg Pr Hg Pr Hg Pr Hg Pr Hg Pr Hg Pr Hg Pr Hg Pr Hg Pr Hg Pr Hg Pr Hg Pr Hg Pr Hg Pr", "substrate_atoms": 240, "positions_from_the_learned_potential_A": [[-0.04, 0.17, 7.59], [-12.51, 6.31, 7.6], [-1.82, 9.05, 7.49], [-4.46, 2.92, 7.49], [-12.32, 8.56, 7.34], [-0.22, 2.43, 7.35], [-1.76, 11.07, 7.32], [-4.51, 4.94, 7.33], [-2.14, 7.05, 7.49], [-4.13, 0.91, 7.49], [-5.32, 11.14, 9.04], [-0.96, 5.01, 9.04], [-3.15, 11.89, 9.12], [-3.13, 5.76, 9.12], [-5.15, 9.03, 9.15], [-1.12, 2.9, 9.15], [-3.09, 9.42, 9.19], [-3.18, 3.29, 9.19], [-5.11, 6.92, 9.39], [-1.16, 0.79, 9.39], [-4.27, 0.81, 10.84], [-2.0, 6.94, 10.84], [-4.2, 2.88, 11.01], [-2.07, 9.01, 11.01], [-6.28, 5.73, 11.04], [-6.27, 11.86, 11.04], [-6.31, 3.22, 10.97], [-6.24, 9.35, 10.97], [-4.1, 4.97, 11.16], [-2.17, 11.11, 11.16], [-3.14, 0.06, 12.81], [-3.14, 6.19, 12.81], [-5.23, 9.01, 12.81], [-1.05, 2.88, 12.81], [-3.14, 8.61, 12.81], [-3.14, 2.48, 12.81], [-5.06, 11.11, 12.81], [-1.22, 4.98, 12.81], [-5.41, 6.93, 12.81], [-0.86, 0.8, 12.81], [-2.18, 11.11, 14.47], [-4.1, 4.98, 14.47], [-0.0, 11.89, 14.62], [-0.0, 5.76, 14.62], [-2.09, 9.01, 14.62], [-4.18, 2.88, 14.62], [-0.0, 9.36, 14.62], [-0.0, 3.23, 14.62], [-2.0, 6.93, 14.78], [-4.28, 0.8, 14.78], [-1.14, 0.8, 16.28], [-5.14, 6.93, 16.28], [-3.14, 5.76, 16.43], [-3.14, 11.89, 16.43], [-1.05, 2.88, 16.43], [-5.23, 9.01, 16.43], [-3.14, 3.23, 16.43], [-3.14, 9.36, 16.43], [-0.96, 4.98, 16.59], [-5.32, 11.11, 16.59], [-0.0, 0.06, 18.25], [-0.0, 6.19, 18.25], [-2.09, 9.01, 18.25], [-4.18, 2.88, 18.25], [-0.0, 8.61, 18.25], [-0.0, 2.48, 18.25], [-1.92, 11.11, 18.25], [-4.36, 4.98, 18.25], [-2.28, 6.93, 18.25], [-4.0, 0.8, 18.25], [-5.32, 11.11, 19.91], [-0.96, 4.98, 19.91], [-3.14, 11.89, 20.06], [-3.14, 5.76, 20.06], [-5.23, 9.01, 20.06], [-1.05, 2.88, 20.06], [-3.14, 9.36, 20.06], [-3.14, 3.23, 20.06], [-5.14, 6.93, 20.22], [-1.14, 0.8, 20.22], [-4.28, 0.8, 21.71], [-2.0, 6.93, 21.71], [-6.28, 5.76, 21.87], [-6.28, 11.89, 21.87], [-4.18, 2.88, 21.87], [-2.09, 9.01, 21.87], [-6.28, 3.23, 21.87], [-6.28, 9.36, 21.87], [-4.1, 4.98, 22.02], [-2.18, 11.11, 22.02], [-3.11, 0.08, 23.61], [-3.1, 6.22, 23.59], [-5.2, 9.02, 23.71], [-0.99, 2.86, 23.73], [-3.1, 8.61, 23.75], [-3.13, 2.5, 23.74], [-5.05, 11.14, 23.67], [-1.21, 4.95, 23.65], [-5.43, 6.96, 23.67], [-0.89, 0.77, 23.76], [-2.33, 11.11, 25.42], [-4.18, 5.03, 25.27], [-0.1, 11.77, 25.5], [-12.43, 5.72, 25.31], [-2.32, 8.91, 25.8], [-4.15, 2.92, 25.57], [-0.13, 9.28, 25.62], [-12.45, 3.28, 25.55], [-1.85, 6.72, 25.62], [-4.4, 0.83, 25.68], [-1.27, 0.69, 27.34], [-4.15, 5.7, 29.09], [-3.11, 5.69, 26.99], [-3.23, 12.01, 27.18], [-0.58, 2.74, 27.57], [-5.13, 8.47, 27.34], [-2.93, 3.41, 27.34], [-2.47, 10.78, 28.95], [-1.62, 5.82, 28.72], [-5.08, 12.16, 28.56], [-6.31, 0.17, 7.59], [-6.23, 6.31, 7.6], [-8.09, 9.05, 7.49], [-10.73, 2.92, 7.49], [-6.05, 8.56, 7.34], [-6.5, 2.43, 7.35], [-8.04, 11.07, 7.32], [-10.79, 4.94, 7.33], [-8.41, 7.05, 7.49], [-10.41, 0.91, 7.49], [-11.59, 11.14, 9.04], [-7.23, 5.01, 9.04], [-9.42, 11.89, 9.12], [-9.4, 5.76, 9.12], [-11.43, 9.03, 9.15], [-7.4, 2.9, 9.15], [-9.37, 9.42, 9.19], [-9.46, 3.29, 9.19], [-11.39, 6.92, 9.39], [-7.44, 0.79, 9.39], [-10.55, 0.81, 10.84], [-8.28, 6.94, 10.84], [-10.48, 2.88, 11.01], [-8.35, 9.01, 11.01], [-0.0, 5.73, 11.04], [-12.55, 11.86, 11.04], [-0.04, 3.22, 10.97], [-12.51, 9.35, 10.97], [-10.38, 4.97, 11.16], [-8.45, 11.11, 11.16], [-9.41, 0.06, 12.81], [-9.41, 6.19, 12.81], [-11.5, 9.01, 12.81], [-7.32, 2.88, 12.81], [-9.41, 8.61, 12.81], [-9.41, 2.48, 12.81], [-11.33, 11.11, 12.81], [-7.5, 4.98, 12.81], [-11.69, 6.93, 12.81], [-7.14, 0.8, 12.81], [-8.45, 11.11, 14.47], [-10.37, 4.98, 14.47], [-6.28, 11.89, 14.62], [-6.28, 5.76, 14.62], [-8.37, 9.01, 14.62], [-10.46, 2.88, 14.62], [-6.28, 9.36, 14.62], [-6.28, 3.23, 14.62], [-8.28, 6.93, 14.78], [-10.55, 0.8, 14.78], [-7.41, 0.8, 16.28], [-11.41, 6.93, 16.28], [-9.41, 5.76, 16.43], [-9.41, 11.89, 16.43], [-7.32, 2.88, 16.43], [-11.5, 9.01, 16.43], [-9.41, 3.23, 16.43], [-9.41, 9.36, 16.43], [-7.23, 4.98, 16.59], [-11.59, 11.11, 16.59], [-6.28, 0.06, 18.25], [-6.28, 6.19, 18.25], [-8.37, 9.01, 18.25], [-10.46, 2.88, 18.25], [-6.28, 8.61, 18.25], [-6.28, 2.48, 18.25], [-8.19, 11.11, 18.25], [-10.63, 4.98, 18.25], [-8.55, 6.93, 18.25], [-10.28, 0.8, 18.25], [-11.59, 11.11, 19.91], [-7.23, 4.98, 19.91], [-9.41, 11.89, 20.06], [-9.41, 5.76, 20.06], [-11.5, 9.01, 20.06], [-7.32, 2.88, 20.06], [-9.41, 9.36, 20.06], [-9.41, 3.23, 20.06], [-11.41, 6.93, 20.22], [-7.41, 0.8, 20.22], [-10.55, 0.8, 21.71], [-8.28, 6.93, 21.71], [-12.55, 5.76, 21.87], [-12.55, 11.89, 21.87], [-10.46, 2.88, 21.87], [-8.37, 9.01, 21.87], [-12.55, 3.23, 21.87], [-12.55, 9.36, 21.87], [-10.37, 4.98, 22.02], [-8.45, 11.11, 22.02], [-9.48, 0.07, 23.64], [-9.41, 6.28, 23.56], [-11.58, 9.02, 23.77], [-7.37, 2.89, 23.64], [-9.43, 8.74, 23.74], [-9.44, 2.45, 23.71], [-11.39, 11.1, 23.74], [-7.54, 5.0, 23.64], [-11.67, 6.94, 23.67], [-7.14, 0.79, 23.69], [-8.4, 11.25, 25.43], [-10.26, 5.02, 25.25], [-6.25, 11.9, 25.29], [-6.34, 5.73, 25.32], [-8.27, 9.1, 25.55], [-10.23, 2.82, 25.74], [-6.17, 9.52, 25.58], [-6.23, 3.29, 25.37], [-8.23, 7.03, 25.53], [-10.68, 0.67, 25.65], [-8.74, 0.6, 28.77], [-11.44, 6.7, 27.18], [-9.37, 5.84, 27.0], [-9.67, 11.71, 27.17], [-7.42, 2.93, 27.16], [-12.11, 8.81, 27.75], [-10.06, 4.65, 28.78], [-9.02, 9.51, 27.52], [-7.23, 5.2, 27.38], [-11.72, 11.11, 27.58], [-0.86, 5.76, 43.08], [-3.37, 6.98, 41.36], [-0.86, 5.77, 39.44], [-3.38, 6.99, 37.52], [-0.87, 5.76, 35.7], [-3.53, 6.95, 33.71], [-1.02, 5.92, 32.09], [-2.72, 7.71, 29.57], [-9.65, 6.98, 43.08], [-12.16, 8.21, 41.36], [-9.65, 6.99, 39.44], [-12.16, 8.22, 37.52], [-9.65, 6.99, 35.7], [-12.2, 8.14, 34.11], [-9.05, 6.72, 31.35], [-11.61, 8.62, 31.28], [-5.88, 8.21, 43.08], [-8.39, 9.43, 41.36], [-5.88, 8.22, 39.44], [-8.4, 9.44, 37.52], [-5.89, 8.22, 35.7], [-8.61, 9.34, 33.65], [-5.91, 8.19, 31.81], [-8.16, 9.32, 29.54], [-12.16, 2.08, 43.08], [-2.12, 3.3, 41.36], [-12.16, 2.09, 39.44], [-2.12, 3.31, 37.52], [-12.16, 2.09, 35.7], [-2.04, 3.35, 33.83], [-12.46, 2.34, 31.57], [-2.77, 3.88, 29.77], [-8.39, 3.3, 43.08], [-10.9, 4.53, 41.36], [-8.39, 3.31, 39.44], [-10.91, 4.54, 37.52], [-8.4, 3.31, 35.7], [-10.81, 4.69, 33.32], [-8.0, 3.48, 31.76], [-11.94, 5.76, 29.28], [-4.63, 4.53, 43.08], [-7.14, 5.75, 41.36], [-4.63, 4.54, 39.44], [-7.14, 5.76, 37.52], [-4.63, 4.54, 35.7], [-7.17, 5.78, 33.84], [-4.79, 4.38, 32.16], [-6.37, 5.66, 29.42], [-10.9, 10.66, 43.08], [-0.86, 11.89, 41.36], [-10.9, 10.67, 39.44], [-0.87, 11.9, 37.52], [-10.91, 10.67, 35.7], [-0.55, 11.99, 33.47], [-10.22, 11.36, 31.32], [-0.5, 11.78, 29.31], [-7.14, 11.89, 43.08], [-9.65, 0.85, 41.36], [-7.14, 11.9, 39.44], [-9.65, 0.86, 37.52], [-7.14, 11.9, 35.7], [-9.62, 1.18, 33.6], [-7.12, 11.58, 32.1], [-9.99, 2.53, 29.38], [-3.37, 0.85, 43.08], [-5.88, 2.08, 41.36], [-3.37, 0.86, 39.44], [-5.89, 2.09, 37.52], [-3.38, 0.86, 35.7], [-5.79, 1.89, 33.66], [-3.14, 1.05, 31.82], [-6.66, 1.09, 29.61], [-2.12, 9.43, 43.08], [-4.63, 10.66, 41.36], [-2.12, 9.44, 39.44], [-4.63, 10.67, 37.52], [-2.12, 9.44, 35.7], [-4.6, 10.66, 33.92], [-2.04, 9.46, 32.26], [-4.35, 10.71, 30.2]], "relaxed_positions_A": [[-0.04, 0.17, 7.59], [-12.51, 6.31, 7.6], [-1.82, 9.05, 7.49], [-4.46, 2.92, 7.49], [-12.32, 8.56, 7.34], [-0.22, 2.43, 7.35], [-1.76, 11.07, 7.32], [-4.51, 4.94, 7.33], [-2.14, 7.05, 7.49], [-4.13, 0.91, 7.49], [-5.32, 11.14, 9.04], [-0.96, 5.01, 9.04], [-3.15, 11.89, 9.12], [-3.13, 5.76, 9.12], [-5.15, 9.03, 9.15], [-1.12, 2.9, 9.15], [-3.09, 9.42, 9.19], [-3.18, 3.29, 9.19], [-5.11, 6.92, 9.39], [-1.16, 0.79, 9.39], [-4.27, 0.81, 10.84], [-2.0, 6.94, 10.84], [-4.2, 2.88, 11.01], [-2.07, 9.01, 11.01], [-6.28, 5.73, 11.04], [-6.27, 11.86, 11.04], [-6.31, 3.22, 10.97], [-6.24, 9.35, 10.97], [-4.1, 4.97, 11.16], [-2.17, 11.11, 11.16], [-3.14, 0.06, 12.81], [-3.14, 6.19, 12.81], [-5.23, 9.01, 12.81], [-1.05, 2.88, 12.81], [-3.14, 8.61, 12.81], [-3.14, 2.48, 12.81], [-5.06, 11.11, 12.81], [-1.22, 4.98, 12.81], [-5.41, 6.93, 12.81], [-0.86, 0.8, 12.81], [-2.18, 11.11, 14.47], [-4.1, 4.98, 14.47], [0.0, 11.89, 14.62], [0.0, 5.76, 14.62], [-2.09, 9.01, 14.62], [-4.18, 2.88, 14.62], [0.0, 9.36, 14.62], [0.0, 3.23, 14.62], [-2.0, 6.93, 14.78], [-4.28, 0.8, 14.78], [-1.14, 0.8, 16.28], [-5.14, 6.93, 16.28], [-3.14, 5.76, 16.43], [-3.14, 11.89, 16.43], [-1.05, 2.88, 16.43], [-5.23, 9.01, 16.43], [-3.14, 3.23, 16.43], [-3.14, 9.36, 16.43], [-0.96, 4.98, 16.59], [-5.32, 11.11, 16.59], [0.0, 0.06, 18.25], [0.0, 6.19, 18.25], [-2.09, 9.01, 18.25], [-4.18, 2.88, 18.25], [0.0, 8.61, 18.25], [0.0, 2.48, 18.25], [-1.92, 11.11, 18.25], [-4.36, 4.98, 18.25], [-2.28, 6.93, 18.25], [-4.0, 0.8, 18.25], [-5.32, 11.11, 19.91], [-0.96, 4.98, 19.91], [-3.14, 11.89, 20.06], [-3.14, 5.76, 20.06], [-5.23, 9.01, 20.06], [-1.05, 2.88, 20.06], [-3.14, 9.36, 20.06], [-3.14, 3.23, 20.06], [-5.14, 6.93, 20.22], [-1.14, 0.8, 20.22], [-4.28, 0.8, 21.71], [-2.0, 6.93, 21.71], [-6.28, 5.76, 21.87], [-6.28, 11.89, 21.87], [-4.18, 2.88, 21.87], [-2.09, 9.01, 21.87], [-6.28, 3.23, 21.87], [-6.28, 9.36, 21.87], [-4.1, 4.98, 22.02], [-2.18, 11.11, 22.02], [-3.12, 0.09, 23.63], [-3.09, 6.23, 23.65], [-5.18, 9.0, 23.71], [-0.98, 2.86, 23.72], [-3.08, 8.62, 23.75], [-3.1, 2.52, 23.68], [-5.04, 11.11, 23.65], [-1.21, 4.96, 23.62], [-5.42, 6.94, 23.64], [-0.88, 0.78, 23.7], [-2.35, 11.32, 25.52], [-4.2, 5.01, 25.24], [-0.09, 11.79, 25.5], [-12.44, 5.73, 25.32], [-2.43, 9.03, 25.86], [-4.25, 2.95, 25.43], [-0.23, 9.3, 25.55], [-12.39, 3.32, 25.46], [-1.91, 6.63, 25.7], [-4.44, 0.9, 25.44], [-0.96, 0.87, 27.25], [-4.38, 5.32, 29.03], [-3.15, 5.54, 27.05], [-3.12, 12.65, 27.13], [-0.3, 2.83, 27.54], [-5.11, 8.28, 27.33], [-3.14, 3.05, 27.31], [-2.47, 11.24, 28.65], [-1.81, 5.55, 28.86], [-5.22, 12.08, 28.07], [-6.31, 0.17, 7.59], [-6.23, 6.31, 7.6], [-8.09, 9.05, 7.49], [-10.73, 2.92, 7.49], [-6.05, 8.56, 7.34], [-6.5, 2.43, 7.35], [-8.04, 11.07, 7.32], [-10.79, 4.94, 7.33], [-8.41, 7.05, 7.49], [-10.41, 0.91, 7.49], [-11.59, 11.14, 9.04], [-7.23, 5.01, 9.04], [-9.42, 11.89, 9.12], [-9.4, 5.76, 9.12], [-11.43, 9.03, 9.15], [-7.4, 2.9, 9.15], [-9.37, 9.42, 9.19], [-9.46, 3.29, 9.19], [-11.39, 6.92, 9.39], [-7.44, 0.79, 9.39], [-10.55, 0.81, 10.84], [-8.28, 6.94, 10.84], [-10.48, 2.88, 11.01], [-8.35, 9.01, 11.01], [-0.0, 5.73, 11.04], [-12.55, 11.86, 11.04], [-0.04, 3.22, 10.97], [-12.51, 9.35, 10.97], [-10.38, 4.97, 11.16], [-8.45, 11.11, 11.16], [-9.41, 0.06, 12.81], [-9.41, 6.19, 12.81], [-11.5, 9.01, 12.81], [-7.32, 2.88, 12.81], [-9.41, 8.61, 12.81], [-9.41, 2.48, 12.81], [-11.33, 11.11, 12.81], [-7.5, 4.98, 12.81], [-11.69, 6.93, 12.81], [-7.14, 0.8, 12.81], [-8.45, 11.11, 14.47], [-10.37, 4.98, 14.47], [-6.28, 11.89, 14.62], [-6.28, 5.76, 14.62], [-8.37, 9.01, 14.62], [-10.46, 2.88, 14.62], [-6.28, 9.36, 14.62], [-6.28, 3.23, 14.62], [-8.28, 6.93, 14.78], [-10.55, 0.8, 14.78], [-7.41, 0.8, 16.28], [-11.41, 6.93, 16.28], [-9.41, 5.76, 16.43], [-9.41, 11.89, 16.43], [-7.32, 2.88, 16.43], [-11.5, 9.01, 16.43], [-9.41, 3.23, 16.43], [-9.41, 9.36, 16.43], [-7.23, 4.98, 16.59], [-11.59, 11.11, 16.59], [-6.28, 0.06, 18.25], [-6.28, 6.19, 18.25], [-8.37, 9.01, 18.25], [-10.46, 2.88, 18.25], [-6.28, 8.61, 18.25], [-6.28, 2.48, 18.25], [-8.19, 11.11, 18.25], [-10.63, 4.98, 18.25], [-8.55, 6.93, 18.25], [-10.28, 0.8, 18.25], [-11.59, 11.11, 19.91], [-7.23, 4.98, 19.91], [-9.41, 11.89, 20.06], [-9.41, 5.76, 20.06], [-11.5, 9.01, 20.06], [-7.32, 2.88, 20.06], [-9.41, 9.36, 20.06], [-9.41, 3.23, 20.06], [-11.41, 6.93, 20.22], [-7.41, 0.8, 20.22], [-10.55, 0.8, 21.71], [-8.28, 6.93, 21.71], [-12.55, 5.76, 21.87], [-12.55, 11.89, 21.87], [-10.46, 2.88, 21.87], [-8.37, 9.01, 21.87], [-12.55, 3.23, 21.87], [-12.55, 9.36, 21.87], [-10.37, 4.98, 22.02], [-8.45, 11.11, 22.02], [-9.46, 0.07, 23.68], [-9.4, 6.26, 23.6], [-11.59, 9.02, 23.78], [-7.38, 2.86, 23.65], [-9.44, 8.72, 23.72], [-9.45, 2.46, 23.7], [-11.38, 11.09, 23.71], [-7.54, 4.98, 23.61], [-11.67, 6.94, 23.65], [-7.13, 0.77, 23.72], [-8.37, 11.22, 25.4], [-10.23, 5.1, 25.35], [-6.18, 11.82, 25.38], [-6.37, 5.75, 25.34], [-8.23, 9.1, 25.51], [-10.21, 2.84, 25.74], [-6.14, 9.48, 25.57], [-6.32, 3.33, 25.41], [-8.2, 7.05, 25.46], [-10.62, 0.64, 25.64], [-8.74, 0.57, 28.65], [-11.58, 6.76, 27.18], [-9.43, 6.11, 27.09], [-9.67, 11.58, 27.17], [-7.57, 3.06, 27.15], [-12.39, 8.79, 27.69], [-10.05, 4.66, 28.64], [-8.96, 9.37, 27.49], [-7.35, 5.23, 27.36], [-11.72, 11.0, 27.47], [-0.8, 5.76, 42.81], [-3.31, 6.98, 41.09], [-0.8, 5.77, 39.17], [-3.32, 6.99, 37.25], [-0.81, 5.77, 35.43], [-3.39, 7.01, 33.73], [-0.88, 5.93, 32.1], [-3.15, 7.1, 30.05], [-9.59, 6.98, 42.81], [-12.1, 8.21, 41.09], [-9.59, 7.0, 39.17], [-12.1, 8.22, 37.25], [-9.59, 6.99, 35.43], [-12.12, 8.15, 33.91], [-9.24, 6.75, 31.27], [-11.74, 8.71, 30.94], [-5.82, 8.21, 42.81], [-8.33, 9.44, 41.09], [-5.82, 8.22, 39.17], [-8.34, 9.45, 37.25], [-5.83, 8.22, 35.43], [-8.52, 9.39, 33.45], [-5.8, 8.1, 31.78], [-8.07, 9.18, 29.56], [-12.1, 2.08, 42.81], [-2.06, 3.31, 41.09], [-12.1, 2.09, 39.17], [-2.06, 3.32, 37.25], [-12.1, 2.09, 35.43], [-1.94, 3.27, 33.55], [-12.27, 2.15, 31.52], [-2.85, 3.53, 29.65], [-8.33, 3.31, 42.81], [-10.84, 4.53, 41.09], [-8.33, 3.32, 39.17], [-10.85, 4.54, 37.25], [-8.34, 3.32, 35.43], [-10.78, 4.57, 33.27], [-8.09, 3.41, 31.76], [-12.06, 5.63, 29.21], [-4.57, 4.53, 42.81], [-7.08, 5.76, 41.09], [-4.57, 4.54, 39.17], [-7.08, 5.77, 37.25], [-4.57, 4.54, 35.43], [-7.16, 5.83, 33.59], [-4.58, 4.61, 32.14], [-6.6, 5.33, 29.53], [-10.84, 10.66, 42.81], [-0.8, 11.89, 41.09], [-10.84, 10.67, 39.17], [-0.81, 11.9, 37.25], [-10.85, 10.67, 35.43], [-0.69, 11.9, 33.42], [-10.11, 11.28, 31.06], [-0.41, 11.85, 29.22], [-7.08, 11.89, 42.81], [-9.59, 0.85, 41.09], [-7.08, 11.9, 39.17], [-9.59, 0.86, 37.25], [-7.08, 11.9, 35.43], [-9.57, 0.99, 33.46], [-7.08, 11.65, 31.95], [-9.93, 2.52, 29.34], [-3.31, 0.85, 42.81], [-5.82, 2.08, 41.09], [-3.31, 0.86, 39.17], [-5.83, 2.09, 37.25], [-3.32, 0.86, 35.43], [-5.75, 2.02, 33.39], [-3.23, 0.92, 31.72], [-6.65, 1.02, 29.41], [-2.06, 9.44, 42.81], [-4.57, 10.66, 41.09], [-2.06, 9.45, 39.17], [-4.57, 10.67, 37.25], [-2.06, 9.45, 35.43], [-4.62, 10.65, 33.6], [-2.06, 9.46, 32.01], [-4.27, 10.67, 29.76]], "largest_force_eV_per_A": 0.071}, "notes_on_the_results": {"warnings": ["The Fermi level has reached r²SCAN's own conduction band, whose carriers hold it back, so the barriers are less sure. The edges are read just behind the relaxed atoms.", "The joined cell has rearranged, moving an atom of O in YInO₃ by 2.6 Å and an atom of Pr in PrHg by 1.8 Å, and another search could end elsewhere.", "The crystals have begun to react or mix, and the values include that. These atoms have lost at least half of their shortest bonds to their own crystal, and are bonded to the other: 1 O of YInO₃ (from Y to Pr), 3 In of YInO₃ (from O to Pr) and 7 O of YInO₃ (from In to Pr)."]}, "run_times": ["structure search with the learned potential PET-MAD and D3 (320 atoms): 1,309 s on 16 vCPUs (Intel Xeon).", "r²SCAN+rVV10 potentials and edges of a bulk crystal in our DFT code (30 atoms): 14 s on 16 vCPUs (Intel Xeon).", "HSE06 band edges of a bulk crystal in our DFT code (30 atoms): 16 s on 60 vCPUs (AMD EPYC).", "r²SCAN+rVV10 relaxation of a slab in our DFT code, 3 runs (320 atoms): 1,227 to 2,071 s each on 60 vCPUs (AMD EPYC, Intel Xeon).", "r²SCAN+rVV10 single point of a slab in our DFT code, 3 runs (320 atoms): 550 to 933 s each on 60 vCPUs (AMD EPYC).", "r²SCAN+rVV10 relaxation of a slab in our DFT code, 4 runs (80 to 240 atoms): 81 to 568 s each on 16 vCPUs (AMD EPYC, Intel Xeon).", "r²SCAN+rVV10 single point of a slab in our DFT code, 4 runs (80 to 240 atoms): 41 to 394 s each on 16 vCPUs (Intel Xeon)."]}